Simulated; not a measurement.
{"series": "Thermal ALD from RuCp2 and Al(CH3)2Cl and then H2", "what_changes": "the film or its face", "about": "These values are gathered from the members' own records, and the series may have further members that aren't given here. A pair of members is compared in the methods that have both. The methods disagree on it if two put it in opposite orders, each by more than any stated margin, and it's otherwise too close to tell if one is within that margin. Signs are counted likewise. A percentage is null where the mean size is within the margin. Agreement between methods doesn't show that they're right.", "quantities": [{"quantity": "the lowest temperature at which one dose of the precursor by itself leaves a C atom a nm² in broken ligands, in K", "methods_and_checks": ["Our own mean-field simulations of thermal ALD on one face of the film, every 25 °C from 50 to 650 °C, with rate constants from plane-wave DFT: rev-vdW-DF2's structures and vibrations, and each functional's single points. Doses are 10 Pa of the precursor for 2 s and 100 Pa of each co-reactant for 10 s. optB88-vdW is close kin to rev-vdW-DF2, and RPBE has no dispersion, which can give a molecule a false barrier to landing. The model has only the film's own surface and buries free carbon only where a quantity says so, so it can miss the decomposition that ends a real window. It assumes that by-products never return, so that an uphill cycle can run, that a dose of Si or B limits itself, and that just one layer of a compound film can react in a cycle, and mixes freely. It also assumes that H and a co-reactant's own species don't crowd the precursor's, though in DFT's layers they do. Many windows rest on that, so a note gives rev-vdW-DF2's value with shared crowding where it differs. Each cycle has its own list of steps, whose choice can change a carbon-bearing precursor's growth hundreds of times, and decide whether there is any. A full layer can jam, since a step's products need their whole size in it, which can give a false lack of growth. Growth can be very sensitive to those sizes: making one residue 7% smaller cut one cycle's a hundredfold, and giving fragments that differ only in H their own sizes, in place of one, moved some onsets by over 200 K, in several functionals alike. Growth counts as the film's where it's near its composition, the precursor doesn't go on depositing with its residues, and no one foreign solid stays favoured, with over one atom a nm² of its foreign elements on the face, through all the doses (in unlimited growth, the precursor's) of the last cycle, or of most of the last ones where they swing. One usually is after some dose, so a real film may be impure. Growth doesn't count as self-limited where a longer dose of the precursor, or of a co-reactant with Al or Zn, was found to raise the deposit steeply, to several layers. All four functionals put every checked deposition from a halide, a carbonyl or RuO4 too far uphill, by about half of its enthalpy's mean size, so a lack of growth, or etching, may be false even where they agree. This model missed our pass mark against published processes (70% of each outcome right, and temperatures within 50 K, better than guessing their median and 75% in order). So did an earlier version, whose cases guided its changes. It ran at its own doses, on flat faces, and is fitted to no case, but wasn't built blind to any. Growth counted, self-limited or not, at any temperature that the paper tried, unless one foreign solid stayed favoured. The figures are rev-vdW-DF2's. Its new cases are too few for a pass. Of 6 processes that grew the metal, it grew it in 3, but all of those are just old cases with one more dose. In 6 that grew an oxide or a nitride, it grew no metal, but nothing else either. For 7 precursors, its temperatures of decomposition were a mean 219 K from the published ones (42% of the absolute temperature; +162 K with its sign), or 120 K (23%; +40 K) if their carbon can become graphite, against 85 K for guessing their median. Many of the published ones are only upper bounds, and one is disputed. On the old cases, which are no test of the changes, it grew the metal in 19 of the 24 that did (RPBE in 4, and rev-vdW-DF2 in 2 if every adsorbate crowds every other), and wrongly in 3 of the 11 that didn't. It was off by 78 K (16%; +58 K) in 18 lowest reported temperatures of growth, against 47 K for guessing, and by 267 K (50%; +255 K) in 8 of decomposition, or 126 K (24%; +37 K) with graphite, against 86 K. Temperatures outside 50 to 650 °C count as those ends, and without graphite 9 of the 15 precursors didn't decompose below 650 °C. Most of the processes that grew the metal burn the ligands of Ru, Rh or Ir, and none confirms the model's growth from a chloride, or of a silicide or an aluminide. The model also missed our pass mark on published processes for Co, Cu, Ni, Pt, W and four nitrides, with no silicide or aluminide among them. They were listed beforehand, but the model was then changed after runs on closely related cycles, and a few weren't calculated. In rev-vdW-DF2 it grew the metal in 13 of 15 that did (7 if every adsorbate crowds every other, and 4 in RPBE), though two of those were only a Cu precursor's own decomposition. The count stayed at 13 until more of nitrogen's steps were added, which made it 14, but that came after these results had been seen, so the gain is no test. It grew the metal in just 2 of 12 more that had been set aside as poorer tests. It grew a conducting nitride in 2 of 10 that did, and only from 450 °C. Of 28 that gave an oxide, another nitride or nothing, it wrongly grew the conductor in 11 (4 with that crowding), and nothing in 14. With O₂ or O₃ as the only co-reactant, all 12 processes of Co, Cu, Ni and W really gave oxides, but it gave the metal in 7. It was off by a mean 122 K (23% of the absolute temperature; +89 K with its sign) in 11 lowest reported temperatures of growth, most of all on the nitrides, against 79 K for guessing their median. In 11 temperatures of decomposition, many only bounds and none on Cu or Ni, it was off by 264 K (51%; +264 K), or 135 K (26%; +84 K) with graphite, against 66 K. Those figures count as 650 °C the 2 that didn't grow below that, and the 7 that didn't decompose (1 with graphite)."], "members": [{"member": "RuAl(100)", "note": "None up to 923 K in RPBE. The precursor's carbon has no sink in the model's main runs, so any that stays shuts the face, and limits the growth by assumption. A lack of deposition by the precursor alone, or a window's upper end, is therefore no sign that it's stable. In the other limit, if its carbon can also become graphite with no barrier, which may be too easy, the precursor alone first goes on depositing at 525 °C in rev-vdW-DF2. Only bare C atoms and chains become graphite, so any other fragments can jam the face, and delay that by over 100 K.", "rev-vdW-DF2": 723.0, "r²SCAN+rVV10": 748.0, "optB88-vdW": 623.0}, {"member": "RuAl(110)", "note": "None up to 923 K in RPBE. Perhaps lower in rev-vdW-DF2, r²SCAN+rVV10 and optB88-vdW. The precursor's carbon has no sink in the model's main runs, so any that stays shuts the face, and limits the growth by assumption. A lack of deposition by the precursor alone, or a window's upper end, is therefore no sign that it's stable. In the other limit, if its carbon can also become graphite with no barrier, which may be too easy, the precursor alone first goes on depositing at 250 °C in rev-vdW-DF2. Only bare C atoms and chains become graphite, so any other fragments can jam the face, and delay that by over 100 K.", "rev-vdW-DF2": 323.0, "r²SCAN+rVV10": 323.0, "optB88-vdW": 323.0}], "agreement": {"margin": 25.0, "all methods": {"on_each_member's_sign": {"agree": 2, "disagree": 0}, "on_each_pair's_order": {"agree": 1, "disagree": 0}}, "r²SCAN+rVV10 against rev-vdW-DF2": {"on_each_member's_sign": {"agree": 2, "disagree": 0}, "on_each_pair's_order": {"agree": 1, "disagree": 0}, "mean_difference": 12.5, "mean_absolute_difference_as_percent_of_the_mean_size": 2.4, "mean_absolute_difference_in_changes_between_members_as_percent_of_their_mean_size": 6.2}, "optB88-vdW against rev-vdW-DF2": {"on_each_member's_sign": {"agree": 2, "disagree": 0}, "on_each_pair's_order": {"agree": 1, "disagree": 0}, "mean_difference": -50.0, "mean_absolute_difference_as_percent_of_the_mean_size": 9.6, "mean_absolute_difference_in_changes_between_members_as_percent_of_their_mean_size": 25.0}}}, {"quantity": "the lowest temperature at which the precursor by itself goes on depositing if its carbon can also become graphite with no barrier, in K", "methods_and_checks": ["Our own mean-field simulations of thermal ALD on one face of the film, every 25 °C from 50 to 650 °C, with rate constants from plane-wave DFT: rev-vdW-DF2's structures and vibrations, and each functional's single points. Doses are 10 Pa of the precursor for 2 s and 100 Pa of each co-reactant for 10 s. optB88-vdW is close kin to rev-vdW-DF2, and RPBE has no dispersion, which can give a molecule a false barrier to landing. The model has only the film's own surface and buries free carbon only where a quantity says so, so it can miss the decomposition that ends a real window. It assumes that by-products never return, so that an uphill cycle can run, that a dose of Si or B limits itself, and that just one layer of a compound film can react in a cycle, and mixes freely. It also assumes that H and a co-reactant's own species don't crowd the precursor's, though in DFT's layers they do. Many windows rest on that, so a note gives rev-vdW-DF2's value with shared crowding where it differs. Each cycle has its own list of steps, whose choice can change a carbon-bearing precursor's growth hundreds of times, and decide whether there is any. A full layer can jam, since a step's products need their whole size in it, which can give a false lack of growth. Growth can be very sensitive to those sizes: making one residue 7% smaller cut one cycle's a hundredfold, and giving fragments that differ only in H their own sizes, in place of one, moved some onsets by over 200 K, in several functionals alike. Growth counts as the film's where it's near its composition, the precursor doesn't go on depositing with its residues, and no one foreign solid stays favoured, with over one atom a nm² of its foreign elements on the face, through all the doses (in unlimited growth, the precursor's) of the last cycle, or of most of the last ones where they swing. One usually is after some dose, so a real film may be impure. Growth doesn't count as self-limited where a longer dose of the precursor, or of a co-reactant with Al or Zn, was found to raise the deposit steeply, to several layers. All four functionals put every checked deposition from a halide, a carbonyl or RuO4 too far uphill, by about half of its enthalpy's mean size, so a lack of growth, or etching, may be false even where they agree. This model missed our pass mark against published processes (70% of each outcome right, and temperatures within 50 K, better than guessing their median and 75% in order). So did an earlier version, whose cases guided its changes. It ran at its own doses, on flat faces, and is fitted to no case, but wasn't built blind to any. Growth counted, self-limited or not, at any temperature that the paper tried, unless one foreign solid stayed favoured. The figures are rev-vdW-DF2's. Its new cases are too few for a pass. Of 6 processes that grew the metal, it grew it in 3, but all of those are just old cases with one more dose. In 6 that grew an oxide or a nitride, it grew no metal, but nothing else either. For 7 precursors, its temperatures of decomposition were a mean 219 K from the published ones (42% of the absolute temperature; +162 K with its sign), or 120 K (23%; +40 K) if their carbon can become graphite, against 85 K for guessing their median. Many of the published ones are only upper bounds, and one is disputed. On the old cases, which are no test of the changes, it grew the metal in 19 of the 24 that did (RPBE in 4, and rev-vdW-DF2 in 2 if every adsorbate crowds every other), and wrongly in 3 of the 11 that didn't. It was off by 78 K (16%; +58 K) in 18 lowest reported temperatures of growth, against 47 K for guessing, and by 267 K (50%; +255 K) in 8 of decomposition, or 126 K (24%; +37 K) with graphite, against 86 K. Temperatures outside 50 to 650 °C count as those ends, and without graphite 9 of the 15 precursors didn't decompose below 650 °C. Most of the processes that grew the metal burn the ligands of Ru, Rh or Ir, and none confirms the model's growth from a chloride, or of a silicide or an aluminide. The model also missed our pass mark on published processes for Co, Cu, Ni, Pt, W and four nitrides, with no silicide or aluminide among them. They were listed beforehand, but the model was then changed after runs on closely related cycles, and a few weren't calculated. In rev-vdW-DF2 it grew the metal in 13 of 15 that did (7 if every adsorbate crowds every other, and 4 in RPBE), though two of those were only a Cu precursor's own decomposition. The count stayed at 13 until more of nitrogen's steps were added, which made it 14, but that came after these results had been seen, so the gain is no test. It grew the metal in just 2 of 12 more that had been set aside as poorer tests. It grew a conducting nitride in 2 of 10 that did, and only from 450 °C. Of 28 that gave an oxide, another nitride or nothing, it wrongly grew the conductor in 11 (4 with that crowding), and nothing in 14. With O₂ or O₃ as the only co-reactant, all 12 processes of Co, Cu, Ni and W really gave oxides, but it gave the metal in 7. It was off by a mean 122 K (23% of the absolute temperature; +89 K with its sign) in 11 lowest reported temperatures of growth, most of all on the nitrides, against 79 K for guessing their median. In 11 temperatures of decomposition, many only bounds and none on Cu or Ni, it was off by 264 K (51%; +264 K), or 135 K (26%; +84 K) with graphite, against 66 K. Those figures count as 650 °C the 2 that didn't grow below that, and the 7 that didn't decompose (1 with graphite)."], "members": [{"member": "RuAl(100)", "note": "No temperature can be given in RPBE. The precursor's carbon has no sink in the model's main runs, so any that stays shuts the face, and limits the growth by assumption. A lack of deposition by the precursor alone, or a window's upper end, is therefore no sign that it's stable. In the other limit, if its carbon can also become graphite with no barrier, which may be too easy, the precursor alone first goes on depositing at 525 °C in rev-vdW-DF2. Only bare C atoms and chains become graphite, so any other fragments can jam the face, and delay that by over 100 K.", "rev-vdW-DF2": 798.0, "r²SCAN+rVV10": 848.0, "optB88-vdW": 748.0}, {"member": "RuAl(110)", "note": "No temperature can be given in RPBE. The precursor's carbon has no sink in the model's main runs, so any that stays shuts the face, and limits the growth by assumption. A lack of deposition by the precursor alone, or a window's upper end, is therefore no sign that it's stable. In the other limit, if its carbon can also become graphite with no barrier, which may be too easy, the precursor alone first goes on depositing at 250 °C in rev-vdW-DF2. Only bare C atoms and chains become graphite, so any other fragments can jam the face, and delay that by over 100 K.", "rev-vdW-DF2": 523.0, "r²SCAN+rVV10": 548.0, "optB88-vdW": 548.0}], "agreement": {"margin": 25.0, "all methods": {"on_each_member's_sign": {"agree": 2, "disagree": 0}, "on_each_pair's_order": {"agree": 1, "disagree": 0}}, "r²SCAN+rVV10 against rev-vdW-DF2": {"on_each_member's_sign": {"agree": 2, "disagree": 0}, "on_each_pair's_order": {"agree": 1, "disagree": 0}, "mean_difference": 37.5, "mean_absolute_difference_as_percent_of_the_mean_size": 5.7, "mean_absolute_difference_in_changes_between_members_as_percent_of_their_mean_size": 9.1}, "optB88-vdW against rev-vdW-DF2": {"on_each_member's_sign": {"agree": 2, "disagree": 0}, "on_each_pair's_order": {"agree": 1, "disagree": 0}, "mean_difference": -12.5, "mean_absolute_difference_as_percent_of_the_mean_size": 5.7, "mean_absolute_difference_in_changes_between_members_as_percent_of_their_mean_size": 27.3}}}, {"quantity": "the width of the film's window of self-limited growth up to 400 °C, in K (25 for each temperature in it)", "methods_and_checks": ["Our own mean-field simulations of thermal ALD on one face of the film, every 25 °C from 50 to 650 °C, with rate constants from plane-wave DFT: rev-vdW-DF2's structures and vibrations, and each functional's single points. Doses are 10 Pa of the precursor for 2 s and 100 Pa of each co-reactant for 10 s. optB88-vdW is close kin to rev-vdW-DF2, and RPBE has no dispersion, which can give a molecule a false barrier to landing. The model has only the film's own surface and buries free carbon only where a quantity says so, so it can miss the decomposition that ends a real window. It assumes that by-products never return, so that an uphill cycle can run, that a dose of Si or B limits itself, and that just one layer of a compound film can react in a cycle, and mixes freely. It also assumes that H and a co-reactant's own species don't crowd the precursor's, though in DFT's layers they do. Many windows rest on that, so a note gives rev-vdW-DF2's value with shared crowding where it differs. Each cycle has its own list of steps, whose choice can change a carbon-bearing precursor's growth hundreds of times, and decide whether there is any. A full layer can jam, since a step's products need their whole size in it, which can give a false lack of growth. Growth can be very sensitive to those sizes: making one residue 7% smaller cut one cycle's a hundredfold, and giving fragments that differ only in H their own sizes, in place of one, moved some onsets by over 200 K, in several functionals alike. Growth counts as the film's where it's near its composition, the precursor doesn't go on depositing with its residues, and no one foreign solid stays favoured, with over one atom a nm² of its foreign elements on the face, through all the doses (in unlimited growth, the precursor's) of the last cycle, or of most of the last ones where they swing. One usually is after some dose, so a real film may be impure. Growth doesn't count as self-limited where a longer dose of the precursor, or of a co-reactant with Al or Zn, was found to raise the deposit steeply, to several layers. All four functionals put every checked deposition from a halide, a carbonyl or RuO4 too far uphill, by about half of its enthalpy's mean size, so a lack of growth, or etching, may be false even where they agree. This model missed our pass mark against published processes (70% of each outcome right, and temperatures within 50 K, better than guessing their median and 75% in order). So did an earlier version, whose cases guided its changes. It ran at its own doses, on flat faces, and is fitted to no case, but wasn't built blind to any. Growth counted, self-limited or not, at any temperature that the paper tried, unless one foreign solid stayed favoured. The figures are rev-vdW-DF2's. Its new cases are too few for a pass. Of 6 processes that grew the metal, it grew it in 3, but all of those are just old cases with one more dose. In 6 that grew an oxide or a nitride, it grew no metal, but nothing else either. For 7 precursors, its temperatures of decomposition were a mean 219 K from the published ones (42% of the absolute temperature; +162 K with its sign), or 120 K (23%; +40 K) if their carbon can become graphite, against 85 K for guessing their median. Many of the published ones are only upper bounds, and one is disputed. On the old cases, which are no test of the changes, it grew the metal in 19 of the 24 that did (RPBE in 4, and rev-vdW-DF2 in 2 if every adsorbate crowds every other), and wrongly in 3 of the 11 that didn't. It was off by 78 K (16%; +58 K) in 18 lowest reported temperatures of growth, against 47 K for guessing, and by 267 K (50%; +255 K) in 8 of decomposition, or 126 K (24%; +37 K) with graphite, against 86 K. Temperatures outside 50 to 650 °C count as those ends, and without graphite 9 of the 15 precursors didn't decompose below 650 °C. Most of the processes that grew the metal burn the ligands of Ru, Rh or Ir, and none confirms the model's growth from a chloride, or of a silicide or an aluminide. The model also missed our pass mark on published processes for Co, Cu, Ni, Pt, W and four nitrides, with no silicide or aluminide among them. They were listed beforehand, but the model was then changed after runs on closely related cycles, and a few weren't calculated. In rev-vdW-DF2 it grew the metal in 13 of 15 that did (7 if every adsorbate crowds every other, and 4 in RPBE), though two of those were only a Cu precursor's own decomposition. The count stayed at 13 until more of nitrogen's steps were added, which made it 14, but that came after these results had been seen, so the gain is no test. It grew the metal in just 2 of 12 more that had been set aside as poorer tests. It grew a conducting nitride in 2 of 10 that did, and only from 450 °C. Of 28 that gave an oxide, another nitride or nothing, it wrongly grew the conductor in 11 (4 with that crowding), and nothing in 14. With O₂ or O₃ as the only co-reactant, all 12 processes of Co, Cu, Ni and W really gave oxides, but it gave the metal in 7. It was off by a mean 122 K (23% of the absolute temperature; +89 K with its sign) in 11 lowest reported temperatures of growth, most of all on the nitrides, against 79 K for guessing their median. In 11 temperatures of decomposition, many only bounds and none on Cu or Ni, it was off by 264 K (51%; +264 K), or 135 K (26%; +84 K) with graphite, against 66 K. Those figures count as 650 °C the 2 that didn't grow below that, and the 7 that didn't decompose (1 with graphite)."], "members": [{"member": "RuAl(100)", "note": "The precursor's carbon has no sink in the model's main runs, so any that stays shuts the face, and limits the growth by assumption. A lack of deposition by the precursor alone, or a window's upper end, is therefore no sign that it's stable. In the other limit, if its carbon can also become graphite with no barrier, which may be too easy, the precursor alone first goes on depositing at 525 °C in rev-vdW-DF2. Only bare C atoms and chains become graphite, so any other fragments can jam the face, and delay that by over 100 K.", "rev-vdW-DF2": 0.0, "r²SCAN+rVV10": 0.0, "optB88-vdW": 0.0, "RPBE": 0.0}, {"member": "RuAl(110)", "note": "With shared crowding, 0 K. The precursor's own deposition leaves 0 K of rev-vdW-DF2's window if its carbon can also become graphite with no barrier. At 400 °C rev-vdW-DF2 favours solid C after RuCp2, by 0.95 eV an atom; and C after Al(CH3)2Cl, by 1.70 eV an atom. The model keeps such atoms on top, for another dose to remove, so a real film may be less pure, or that solid. The precursor's carbon has no sink in the model's main runs, so any that stays shuts the face, and limits the growth by assumption. A lack of deposition by the precursor alone, or a window's upper end, is therefore no sign that it's stable. In the other limit, if its carbon can also become graphite with no barrier, which may be too easy, the precursor alone first goes on depositing at 250 °C in rev-vdW-DF2. Only bare C atoms and chains become graphite, so any other fragments can jam the face, and delay that by over 100 K. In rev-vdW-DF2 at 400 °C more of the metal goes into Ru2Al3 than into RuAl. It counts as the film because the whole deposit is within 9 at.% of its composition. In rev-vdW-DF2 at 300 to 400 °C a dose converts or removes nearly all of the main solid in the one layer within reach, so with a deeper reach it might go on.", "rev-vdW-DF2": 25.0, "r²SCAN+rVV10": 100.0, "optB88-vdW": 0.0, "RPBE": 0.0}], "agreement": {"margin": 25.0, "all methods but RPBE": {"on_each_member's_sign": {"agree": 0, "disagree": 0, "too_close_to_tell": 2}, "on_each_pair's_order": {"agree": 0, "disagree": 0, "too_close_to_tell": 1}}, "all methods": {"on_each_member's_sign": {"agree": 0, "disagree": 0, "too_close_to_tell": 2}, "on_each_pair's_order": {"agree": 0, "disagree": 0, "too_close_to_tell": 1}}, "r²SCAN+rVV10 against rev-vdW-DF2": {"on_each_member's_sign": {"agree": 0, "disagree": 0, "too_close_to_tell": 2}, "on_each_pair's_order": {"agree": 0, "disagree": 0, "too_close_to_tell": 1}, "mean_difference": 37.5, "mean_absolute_difference_as_percent_of_the_mean_size": null, "mean_absolute_difference_in_changes_between_members_as_percent_of_their_mean_size": null}, "optB88-vdW against rev-vdW-DF2": {"on_each_member's_sign": {"agree": 0, "disagree": 0, "too_close_to_tell": 2}, "on_each_pair's_order": {"agree": 0, "disagree": 0, "too_close_to_tell": 1}, "mean_difference": -12.5, "mean_absolute_difference_as_percent_of_the_mean_size": null, "mean_absolute_difference_in_changes_between_members_as_percent_of_their_mean_size": null}, "RPBE against rev-vdW-DF2": {"on_each_member's_sign": {"agree": 0, "disagree": 0, "too_close_to_tell": 2}, "on_each_pair's_order": {"agree": 0, "disagree": 0, "too_close_to_tell": 1}, "mean_difference": -12.5, "mean_absolute_difference_as_percent_of_the_mean_size": null, "mean_absolute_difference_in_changes_between_members_as_percent_of_their_mean_size": null}}}]}